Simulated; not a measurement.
{"series": "Local modes of O_i in monoclinic ZrO₂, by charge", "what_changes": "the charge", "about": "These values are gathered from the members' own records, and the series may have further members that aren't given here. A pair of members is compared in the methods that have both. The methods disagree on it if two put it in opposite orders, each by more than any stated margin, and it's otherwise too close to tell if one is within that margin. Signs are counted likewise. A percentage is null where the mean size is within the margin. Agreement between methods doesn't show that they're right.", "quantities": [{"quantity": "the harmonic wavenumber of the highest local vibrational mode of the defect's light atoms and their neighbours, in cm⁻¹", "methods_and_checks": ["Plane-wave PAW DFT in VASP, by finite displacements, in cells of 64 to 224 sites. Each method relaxes the defect itself, on one fixed lattice. A mode counts as local only outside the host's phonon bands, so a defect with none may still vibrate faster than one whose mode lies in a gap between them. Another method's value is for the mode that is highest in r²SCAN, though it may not be that method's own highest. It's r²SCAN's value times their ratio, which may be from a smaller cell or fewer k-points. A small v is a vacancy. For modes of heavier atoms, r²SCAN passed a check against 45 measured lines in semiconductors, with none in an oxide. It found no mode for one. Its harmonic values of the rest were 2.0% off on average and 9% at worst, and its changes between defects in one host were 8% off, with the right sign in 269 of the 270 that were over 3%. HSE06 was about 2% off, and PBEsol and RPBE 3 to 4% too low."], "members": [{"member": "-2", "note": "In r²SCAN no such mode was found."}, {"member": "0", "note": "In r²SCAN it lies 15% above the host's phonon bands. The light atom with the largest share is O (49%), which is nearest to O at 1.48 Å and Zr at 2.20 Å.", "r²SCAN": 928.0, "HSE06": 1008.0, "PBEsol": 925.0}, {"member": "+2", "note": "In r²SCAN it lies 4% above the host's phonon bands, but so near them that the longest longitudinal optical waves, which the cell lacks, may reach it. The light atom with the largest share is O (50%), which is nearest to O at 1.46 Å and O at 1.49 Å.", "r²SCAN": 840.0, "HSE06": 954.0, "PBEsol": 818.0, "RPBE": 788.0}], "agreement": {"margin": 10.0, "all methods": {"on_each_member's_sign": {"agree": 2, "disagree": 0}, "on_each_pair's_order": {"agree": 1, "disagree": 0}}, "HSE06 against r²SCAN": {"on_each_member's_sign": {"agree": 2, "disagree": 0}, "on_each_pair's_order": {"agree": 1, "disagree": 0}, "mean_difference": 97.0, "mean_absolute_difference_as_percent_of_the_mean_size": 11.0, "mean_absolute_difference_in_changes_between_members_as_percent_of_their_mean_size": 38.6}, "PBEsol against r²SCAN": {"on_each_member's_sign": {"agree": 2, "disagree": 0}, "on_each_pair's_order": {"agree": 1, "disagree": 0}, "mean_difference": -12.5, "mean_absolute_difference_as_percent_of_the_mean_size": 1.4, "mean_absolute_difference_in_changes_between_members_as_percent_of_their_mean_size": 21.6}}}]}